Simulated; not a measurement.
{"series": "Diffusion of La along grain boundaries of Cu (fcc)", "what_changes": "the boundary", "about": "These values are gathered from the members' own records, and the series may have further members that aren't given here. A pair of members is compared in the methods that have both. The methods disagree on it if two put it in opposite orders, each by more than any stated margin, and it's otherwise too close to tell if one is within that margin. Signs are counted likewise. A percentage is null where the mean size is within the margin. Agreement between methods doesn't show that they're right.", "quantities": [{"quantity": "activation energy in the easiest direction, in eV", "methods_and_checks": ["r²SCAN forms and saddles in the DFT code, from a learned potential's search, with the other methods as single points on those structures, scaled to their own lattices. They're at 0 K, with one defect in a small periodic cell. Each activation energy counts from the lowest state in its own cell, so a boundary that binds the mover can have a higher one than the crystal and still carry more. H, B, C, N and O were made to travel only as interstitials. This sort missed its lab check, of activation energies in metals. Differences between guests in one metal were off by 0.41 eV, or 148% of their measured size. Differences between metals' self-diffusion were off by 0.50 eV, or 54% of their measured size. Most guests' measurements are of the triple product, which includes segregation, and were compared with the route's top over the guest in the perfect crystal. The median of three of our higher-energy boundaries stood for a polycrystal. Each was taken in its easiest direction, though a real polycrystal needs the harder ones too."], "members": [{"member": "Σ3 (111)[1-10] symmetric tilt boundary", "note": "For La in place of Cu, with one Cu vacancy, at the boundary: in this narrow cell it can travel through its periodic image, by a closed row of displaced atoms or by leaving a part of itself behind, which is no lone defect's route. Such forms, and the hops whose proposed paths do so, were set aside. ", "r²SCAN": 1.4, "PBEsol": 1.35, "RPBE": 1.17}, {"member": "Σ11 (113)[1-10] symmetric tilt boundary", "r²SCAN": 2.22, "PBEsol": 2.26, "RPBE": 1.93}, {"member": "Σ5 (310)[001] symmetric tilt boundary", "note": "For La in place of Cu, with one Cu vacancy, at the boundary: in this narrow cell it can travel through its periodic image, by a closed row of displaced atoms or by leaving a part of itself behind, which is no lone defect's route. Such forms, and the hops whose proposed paths do so, were set aside. For La as an interstitial, or on a site beside an interstitial Cu atom, at the boundary: in this narrow cell it can travel through its periodic image, by a closed row of displaced atoms or by leaving a part of itself behind, which is no lone defect's route. Such forms, and the hops whose proposed paths do so, were set aside. ", "r²SCAN": 2.15, "PBEsol": 2.2, "RPBE": 1.86}, {"member": "Σ5 (210)[001] symmetric tilt boundary", "note": "For La on a site, at the boundary: the host can rebuild around it into a structure that is 0.26 eV lower in r²SCAN, at the relaxations' settings. That was set aside, so its forms here are only metastable. For La in place of Cu, with one Cu vacancy, at the boundary: in this narrow cell it can travel through its periodic image, by a closed row of displaced atoms or by leaving a part of itself behind, which is no lone defect's route. Such forms, and the hops whose proposed paths do so, were set aside. For La in place of Cu, with one Cu vacancy, at the boundary: its highest hop along [001] moves 5 atoms at once, by 7.4 Å in all, in a cell only 8.8 Å wide, so its barrier may depend on that width.", "r²SCAN": 1.56, "PBEsol": 1.49, "RPBE": 1.23}], "agreement": {"margin": 0.05, "all methods": {"on_each_member's_sign": {"agree": 4, "disagree": 0}, "on_each_pair's_order": {"agree": 6, "disagree": 0}}, "PBEsol against r²SCAN": {"on_each_member's_sign": {"agree": 4, "disagree": 0}, "on_each_pair's_order": {"agree": 6, "disagree": 0}, "mean_difference": -0.0075, "mean_absolute_difference_as_percent_of_the_mean_size": 2.9, "mean_absolute_difference_in_changes_between_members_as_percent_of_their_mean_size": 14.8}, "RPBE against r²SCAN": {"on_each_member's_sign": {"agree": 4, "disagree": 0}, "on_each_pair's_order": {"agree": 6, "disagree": 0}, "mean_difference": -0.285, "mean_absolute_difference_as_percent_of_the_mean_size": 15.6, "mean_absolute_difference_in_changes_between_members_as_percent_of_their_mean_size": 9.8}}}, {"quantity": "segregation energy of the lowest state, in eV (negative where it's bound)", "methods_and_checks": ["r²SCAN forms and saddles in the DFT code, from a learned potential's search, with the other methods as single points on those structures, scaled to their own lattices. They're at 0 K, with one defect in a small periodic cell. Each activation energy counts from the lowest state in its own cell, so a boundary that binds the mover can have a higher one than the crystal and still carry more. H, B, C, N and O were made to travel only as interstitials. This sort missed its lab check, of activation energies in metals. Differences between guests in one metal were off by 0.41 eV, or 148% of their measured size. Differences between metals' self-diffusion were off by 0.50 eV, or 54% of their measured size. Most guests' measurements are of the triple product, which includes segregation, and were compared with the route's top over the guest in the perfect crystal. The median of three of our higher-energy boundaries stood for a polycrystal. Each was taken in its easiest direction, though a real polycrystal needs the harder ones too."], "members": [{"member": "Σ3 (111)[1-10] symmetric tilt boundary", "note": "For La in place of Cu, with one Cu vacancy, at the boundary: in this narrow cell it can travel through its periodic image, by a closed row of displaced atoms or by leaving a part of itself behind, which is no lone defect's route. Such forms, and the hops whose proposed paths do so, were set aside. ", "r²SCAN": -0.02, "PBEsol": -0.01, "RPBE": -0.02}, {"member": "Σ11 (113)[1-10] symmetric tilt boundary", "r²SCAN": -1.94, "PBEsol": -1.96, "RPBE": -1.71}, {"member": "Σ5 (310)[001] symmetric tilt boundary", "note": "For La in place of Cu, with one Cu vacancy, at the boundary: in this narrow cell it can travel through its periodic image, by a closed row of displaced atoms or by leaving a part of itself behind, which is no lone defect's route. Such forms, and the hops whose proposed paths do so, were set aside. For La as an interstitial, or on a site beside an interstitial Cu atom, at the boundary: in this narrow cell it can travel through its periodic image, by a closed row of displaced atoms or by leaving a part of itself behind, which is no lone defect's route. Such forms, and the hops whose proposed paths do so, were set aside. ", "r²SCAN": -3.21, "PBEsol": -3.22, "RPBE": -2.77}, {"member": "Σ5 (210)[001] symmetric tilt boundary", "note": "For La on a site, at the boundary: the host can rebuild around it into a structure that is 0.26 eV lower in r²SCAN, at the relaxations' settings. That was set aside, so its forms here are only metastable. For La in place of Cu, with one Cu vacancy, at the boundary: in this narrow cell it can travel through its periodic image, by a closed row of displaced atoms or by leaving a part of itself behind, which is no lone defect's route. Such forms, and the hops whose proposed paths do so, were set aside. For La in place of Cu, with one Cu vacancy, at the boundary: its highest hop along [001] moves 5 atoms at once, by 7.4 Å in all, in a cell only 8.8 Å wide, so its barrier may depend on that width.", "r²SCAN": -3.34, "PBEsol": -3.36, "RPBE": -2.88}], "agreement": {"margin": 0.05, "all methods": {"on_each_member's_sign": {"agree": 3, "disagree": 0, "too_close_to_tell": 1}, "on_each_pair's_order": {"agree": 6, "disagree": 0}}, "PBEsol against r²SCAN": {"on_each_member's_sign": {"agree": 3, "disagree": 0, "too_close_to_tell": 1}, "on_each_pair's_order": {"agree": 6, "disagree": 0}, "mean_difference": -0.01, "mean_absolute_difference_as_percent_of_the_mean_size": 0.7, "mean_absolute_difference_in_changes_between_members_as_percent_of_their_mean_size": 0.9}, "RPBE against r²SCAN": {"on_each_member's_sign": {"agree": 3, "disagree": 0, "too_close_to_tell": 1}, "on_each_pair's_order": {"agree": 6, "disagree": 0}, "mean_difference": 0.282, "mean_absolute_difference_as_percent_of_the_mean_size": 13.3, "mean_absolute_difference_in_changes_between_members_as_percent_of_their_mean_size": 14.2}}}, {"quantity": "activation energy in the easiest direction less the perfect crystal's, in eV", "methods_and_checks": ["r²SCAN forms and saddles in the DFT code, from a learned potential's search, with the other methods as single points on those structures, scaled to their own lattices. They're at 0 K, with one defect in a small periodic cell. Each activation energy counts from the lowest state in its own cell, so a boundary that binds the mover can have a higher one than the crystal and still carry more. H, B, C, N and O were made to travel only as interstitials. This sort missed its lab check, of activation energies in metals. Differences between guests in one metal were off by 0.41 eV, or 148% of their measured size. Differences between metals' self-diffusion were off by 0.50 eV, or 54% of their measured size. Most guests' measurements are of the triple product, which includes segregation, and were compared with the route's top over the guest in the perfect crystal. The median of three of our higher-energy boundaries stood for a polycrystal. Each was taken in its easiest direction, though a real polycrystal needs the harder ones too."], "members": [{"member": "Σ3 (111)[1-10] symmetric tilt boundary", "note": "For La in place of Cu, with one Cu vacancy, at the boundary: in this narrow cell it can travel through its periodic image, by a closed row of displaced atoms or by leaving a part of itself behind, which is no lone defect's route. Such forms, and the hops whose proposed paths do so, were set aside. ", "r²SCAN": 0.07, "PBEsol": 0.05, "RPBE": 0.05}, {"member": "Σ11 (113)[1-10] symmetric tilt boundary", "r²SCAN": 0.89, "PBEsol": 0.96, "RPBE": 0.82}, {"member": "Σ5 (310)[001] symmetric tilt boundary", "note": "For La in place of Cu, with one Cu vacancy, at the boundary: in this narrow cell it can travel through its periodic image, by a closed row of displaced atoms or by leaving a part of itself behind, which is no lone defect's route. Such forms, and the hops whose proposed paths do so, were set aside. For La as an interstitial, or on a site beside an interstitial Cu atom, at the boundary: in this narrow cell it can travel through its periodic image, by a closed row of displaced atoms or by leaving a part of itself behind, which is no lone defect's route. Such forms, and the hops whose proposed paths do so, were set aside. ", "r²SCAN": 0.82, "PBEsol": 0.9, "RPBE": 0.75}, {"member": "Σ5 (210)[001] symmetric tilt boundary", "note": "For La on a site, at the boundary: the host can rebuild around it into a structure that is 0.26 eV lower in r²SCAN, at the relaxations' settings. That was set aside, so its forms here are only metastable. For La in place of Cu, with one Cu vacancy, at the boundary: in this narrow cell it can travel through its periodic image, by a closed row of displaced atoms or by leaving a part of itself behind, which is no lone defect's route. Such forms, and the hops whose proposed paths do so, were set aside. For La in place of Cu, with one Cu vacancy, at the boundary: its highest hop along [001] moves 5 atoms at once, by 7.4 Å in all, in a cell only 8.8 Å wide, so its barrier may depend on that width.", "r²SCAN": 0.24, "PBEsol": 0.19, "RPBE": 0.12}], "agreement": {"margin": 0.05, "all methods": {"on_each_member's_sign": {"agree": 3, "disagree": 0, "too_close_to_tell": 1}, "on_each_pair's_order": {"agree": 6, "disagree": 0}}, "PBEsol against r²SCAN": {"on_each_member's_sign": {"agree": 3, "disagree": 0, "too_close_to_tell": 1}, "on_each_pair's_order": {"agree": 6, "disagree": 0}, "mean_difference": 0.02, "mean_absolute_difference_as_percent_of_the_mean_size": 10.9, "mean_absolute_difference_in_changes_between_members_as_percent_of_their_mean_size": 15.8}, "RPBE against r²SCAN": {"on_each_member's_sign": {"agree": 3, "disagree": 0, "too_close_to_tell": 1}, "on_each_pair's_order": {"agree": 6, "disagree": 0}, "mean_difference": -0.07, "mean_absolute_difference_as_percent_of_the_mean_size": 13.9, "mean_absolute_difference_in_changes_between_members_as_percent_of_their_mean_size": 9.9}}}, {"quantity": "activation energy of that mover's dilute flux in the easiest direction less the perfect crystal's, in eV (with the segregation energy counted)", "methods_and_checks": ["r²SCAN forms and saddles in the DFT code, from a learned potential's search, with the other methods as single points on those structures, scaled to their own lattices. They're at 0 K, with one defect in a small periodic cell. Each activation energy counts from the lowest state in its own cell, so a boundary that binds the mover can have a higher one than the crystal and still carry more. H, B, C, N and O were made to travel only as interstitials. This sort missed its lab check, of activation energies in metals. Differences between guests in one metal were off by 0.41 eV, or 148% of their measured size. Differences between metals' self-diffusion were off by 0.50 eV, or 54% of their measured size. Most guests' measurements are of the triple product, which includes segregation, and were compared with the route's top over the guest in the perfect crystal. The median of three of our higher-energy boundaries stood for a polycrystal. Each was taken in its easiest direction, though a real polycrystal needs the harder ones too."], "members": [{"member": "Σ3 (111)[1-10] symmetric tilt boundary", "note": "For La in place of Cu, with one Cu vacancy, at the boundary: in this narrow cell it can travel through its periodic image, by a closed row of displaced atoms or by leaving a part of itself behind, which is no lone defect's route. Such forms, and the hops whose proposed paths do so, were set aside. ", "r²SCAN": 0.05, "PBEsol": 0.04, "RPBE": 0.03}, {"member": "Σ11 (113)[1-10] symmetric tilt boundary", "r²SCAN": -1.04, "PBEsol": -1.0, "RPBE": -0.89}, {"member": "Σ5 (310)[001] symmetric tilt boundary", "note": "For La in place of Cu, with one Cu vacancy, at the boundary: in this narrow cell it can travel through its periodic image, by a closed row of displaced atoms or by leaving a part of itself behind, which is no lone defect's route. Such forms, and the hops whose proposed paths do so, were set aside. For La as an interstitial, or on a site beside an interstitial Cu atom, at the boundary: in this narrow cell it can travel through its periodic image, by a closed row of displaced atoms or by leaving a part of itself behind, which is no lone defect's route. Such forms, and the hops whose proposed paths do so, were set aside. ", "r²SCAN": -2.39, "PBEsol": -2.32, "RPBE": -2.02}, {"member": "Σ5 (210)[001] symmetric tilt boundary", "note": "For La on a site, at the boundary: the host can rebuild around it into a structure that is 0.26 eV lower in r²SCAN, at the relaxations' settings. That was set aside, so its forms here are only metastable. For La in place of Cu, with one Cu vacancy, at the boundary: in this narrow cell it can travel through its periodic image, by a closed row of displaced atoms or by leaving a part of itself behind, which is no lone defect's route. Such forms, and the hops whose proposed paths do so, were set aside. For La in place of Cu, with one Cu vacancy, at the boundary: its highest hop along [001] moves 5 atoms at once, by 7.4 Å in all, in a cell only 8.8 Å wide, so its barrier may depend on that width.", "r²SCAN": -3.1, "PBEsol": -3.17, "RPBE": -2.76}], "agreement": {"margin": 0.05, "all methods": {"on_each_member's_sign": {"agree": 3, "disagree": 0, "too_close_to_tell": 1}, "on_each_pair's_order": {"agree": 6, "disagree": 0}}, "PBEsol against r²SCAN": {"on_each_member's_sign": {"agree": 3, "disagree": 0, "too_close_to_tell": 1}, "on_each_pair's_order": {"agree": 6, "disagree": 0}, "mean_difference": 0.0075, "mean_absolute_difference_as_percent_of_the_mean_size": 2.9, "mean_absolute_difference_in_changes_between_members_as_percent_of_their_mean_size": 4.4}, "RPBE against r²SCAN": {"on_each_member's_sign": {"agree": 3, "disagree": 0, "too_close_to_tell": 1}, "on_each_pair's_order": {"agree": 6, "disagree": 0}, "mean_difference": 0.21, "mean_absolute_difference_as_percent_of_the_mean_size": 13.4, "mean_absolute_difference_in_changes_between_members_as_percent_of_their_mean_size": 12.6}}}]}